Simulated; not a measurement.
{"formula": "Rb2Mg5As4", "space_group": "Cmcm", "property": "band gap", "method": {"name": "HSE06, without phonons or spin–orbit coupling, but for the values that name the coupling", "program": "dft", "known_error": "In our tests on 150 semiconductors to which it gave 1 to 4 eV, HSE06 missed the measured gap by 0.3 eV on average, and was up to about 1 eV too narrow in ionic ones."}, "notes": ["HSE06's band edges were sought on its k-mesh, at points where the ground state's bands lie at or near their edges, and where its own levels pointed to a narrower gap. So a place that symmetry doesn't fix is usually taken from those bands, and is only rough.", "In our tests on 16 gaps under 4 eV, HSE06 with the coupling was 0.2 eV narrower than measured on average, and it can be 1 eV narrower in an ionic crystal.", "Coordinates of k are in the reciprocal axes of the conventional cell."], "values": {"band_gap_eV": 2.11, "gap_type": "indirect, but nearly direct", "valence_top_at": "near k = (0.33, 0, 0)", "conduction_bottom_at": "Γ", "least_direct_gap_eV": 2.12, "least_direct_gap_at": "Γ", "band_gap_with_spin_orbit_eV": 2.05}, "structure": {"cell": {"a": 12.218, "b": 7.332, "c": 12.309}, "sites": [["Rb", "8e", 0.2123, 0, 0], ["Mg", "4c", 0, 0.0061, 0.25], ["Mg", "8f", 0, 0.3588, 0.6093], ["Mg", "8g", 0.1441, 0.3741, 0.25], ["As", "8f", 0, 0.2726, 0.0964], ["As", "8g", 0.1567, 0.7452, 0.25]], "relaxed_in": "r²SCAN+rVV10", "starting_structure": "a guess, made by putting other elements into another crystal's structure, and relaxing or resizing it with learned potentials"}, "ground_state": {"method": "r²SCAN+rVV10", "program": "dft", "energy_above_hull_meV_per_atom": 0, "band_gap_eV": 1.96, "magnetic_order": "none"}, "notes_on_the_results": {"notes": ["At their nearest, the two edges' k-points lie 0.17 Å⁻¹ apart.", "The gap with spin–orbit coupling is HSE06's, less the 0.06 eV that the coupling takes from the gap in r²SCAN on this structure."]}, "run_times": {"this_property": ["HSE06 single point with band energies (22 atoms, 24 k-points, bands at 3 k-points): 50 s on 32 vCPUs (Intel Xeon).", "r²SCAN single point (22 atoms, 16 k-points): 16 s on 4 vCPUs (Intel Xeon).", "r²SCAN single point (22 atoms, 81 k-points): 9 s on 16 vCPUs (AMD EPYC).", "r²SCAN single point with band energies, 2 runs (22 atoms, 16 k-points): 6 s (bands at 17 k-points) and 18 s (bands at 43 k-points) on 16 vCPUs.", "r²SCAN single point with band energies (22 atoms, 16 k-points, bands at 8 k-points): 28 s on 4 vCPUs (Intel Xeon).", "r²SCAN+SOC single point with band energies (22 atoms, 16 k-points, with a search for the band edges over many further k-points): 60 s on 16 vCPUs (Intel Xeon).", "Together these used 54 vCPU-minutes.", "Of these, the runs added for a study of the band edges with spin–orbit coupling (methods run: r²SCAN, r²SCAN+SOC) used 28 vCPU-minutes.", "A calculation may also rest on runs that weren't added for it."]}}